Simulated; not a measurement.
{"property": "how strain changes a point defect's energies", "host": "silicon", "formula": "Si", "defect": "Sb on a site of Si paired with an interstitial C", "symbol": "Sb_Si–C_i", "method": "Plane-wave PAW DFT, in a supercell of 256 sites with one k-point away from Γ, Gaussian smearing of 0.01 eV and no symmetry, at 0 K and without vibrations, dispersion or spin–orbit coupling. Each charge starts from its own lowest site, structure and spin, which a search of many sites, rebonded shapes and random moves had found in r²SCAN and HSE06, without strain and with an older build. HSE06 relaxed the atoms to 0.005 eV/Å without strain, and to 0.01 at each strain of the series. DD-r²SCAN and r²SCAN each moved the atoms again, without strain. Each method has its own lattice and elastic constants, and its cutoff's middle is 390 eV in HSE06, 450 eV in DD-r²SCAN and 450 eV in r²SCAN. DD-r²SCAN is a dielectric-dependent global hybrid on r²SCAN, whose 8.5% of exact exchange is the inverse of r²SCAN's optical permittivity. G₀W₀ gives only the slope of the host's gap, on r²SCAN's orbitals and lattice and among 6×6×6 k-points, and warned that its gap or screening isn't converged. Each relaxed cell was searched for lower electronic states, with an open shell's net spin held. A strained one starts from the unstrained structure and magnetic order, so another form may come lower under strain. Dipoles come from the stress less the perfect supercell's, averaged over the defect's own symmetry. Charged formation energies have Kumagai and Oba's correction, with r²SCAN's static permittivity and its slope in the strain. Their dipoles take the band edge's own slope, in place of the program's estimated offset.", "known_error": "Against measurements, and as a share of their mean size, HSE06 missed the volumes of 12 dopants in Si, Ge, GaAs and diamond by 20% on average, the pressure shifts of 16 levels in Si, Ge, GaAs and InP by 19%, and the traceless dipoles of 6 defects in Si and diamond by 26%, with every clear sign right. Most of those levels' shifts are largely the band's own. No other host was checked, and so no oxide or nitride.", "definitions": "Strain and stress are positive in tension. The conventional cell's a lies along x and its b in the plane of x and y, and tensors are listed as xx, yy, zz, yz, xz and xy. The elastic dipole is minus the formation energy's slope in the strain, with the atoms' chemical potentials fixed. The relaxation volume is that energy's slope in the pressure, where 1 Å³ is 6.24 meV/GPa. It's the crystal's change of volume at a fixed number of sites. An atom's listed neighbours are only its nearest, and may leave out bonds that are over about a tenth longer. A charged defect's values depend on where its electrons go, and have the Fermi level tied to the valence band's top unless they name the conduction band. Where a strain splits either edge, dipoles and slopes take its mean, while the series takes the highest valence state and the lowest conduction one. Under biaxial strain the crystal is a film on the named plane with a free face, and under uniaxial stress a bar along the named direction with free sides, both by linear elasticity. Slopes are for the printed orientation under each equivalent plane or direction. The series takes at each sign the one that lowers the energy most, as if the defect could turn. Each charge is oriented and turned by itself, so the difference of two charges' printed slopes needn't be a level's.", "notes": ["By the search it can also take the charge +2, at which it wasn't strained."], "host_crystal": {"space_group": "Fd-3m", "a_b_c_Å": {"HSE06": [5.439, 5.439, 5.439], "DD-r²SCAN": [5.438, 5.438, 5.438], "r²SCAN": [5.444, 5.444, 5.444]}, "volume_per_atom_Å3": {"HSE06": 20.11, "DD-r²SCAN": 20.1, "r²SCAN": 20.17}, "bulk_modulus_GPa": {"HSE06": 98, "DD-r²SCAN": 99, "r²SCAN": 97}, "elastic_constants_in_HSE06_GPa": {"C11": 169, "C12": 63, "C44": 81}, "band_gap_eV": {"HSE06": 1.14, "DD-r²SCAN": 1.13, "r²SCAN": 0.77}, "gap_under_pressure_meV_per_GPa": {"HSE06": -17.8, "DD-r²SCAN": -17.0, "r²SCAN": -17.7, "G₀W₀": -15.4}, "dipole_to_add_per_unit_charge_for_the_conduction_band_in_HSE06_eV": [-1.7, -1.7, -1.7, 0.0, 0.0, 0.0]}, "states": [{"charge": 1, "net_spin_μB": 0, "structure_in_HSE06": {"point_group_within_0.04_Å": "m", "in_words": "One C lies between the sites, with 3 Si at 1.73 to 1.81 Å. One Sb has 4 Si at 2.57 to 2.69 Å, and lies 0.25 Å from a site of Si, which in the perfect crystal has 4 neighbours at a mean 2.35 Å. One Si has 1 C at 1.73 Å and 2 Si at 2.29 Å, and lies 0.63 Å from a site of Si, which in the perfect crystal has 4 neighbours at a mean 2.35 Å. The host's other largest moves are Si by 0.56 Å.", "nearest_atoms_Å": ["Si -0.83 0.83 0.80", "C -0.89 0.89 -0.93", "Sb 1.72 -1.72 0.13", "Si 0.27 -0.27 -1.61", "Si -2.12 2.12 -1.44", "Si 0.64 2.29 1.77", "Si -2.30 -0.64 1.77", "Si 0.41 -3.33 1.64", "Si 3.33 -0.41 1.64", "Si 3.27 -3.27 -1.29"]}, "elastic_dipole_eV": {"HSE06": [7.6, 7.6, 22.3, -1.0, 1.0, 3.9], "DD-r²SCAN": [7.7, 7.7, 22.8, -1.0, 1.0, 3.9], "r²SCAN": [7.6, 7.6, 22.5, -1.1, 1.1, 3.9]}, "relaxation_volume_Å3": {"HSE06": 20.4, "DD-r²SCAN": 20.6, "r²SCAN": 20.9}, "relaxation_volume_with_the_Fermi_level_at_the_conduction_band_Å3": {"HSE06": 17.6, "DD-r²SCAN": 17.9, "r²SCAN": 18.0}, "slopes_of_the_formation_energy": {"meV_per_%_of_biaxial_strain": {"(0 0 1)": {"HSE06": 15, "DD-r²SCAN": 13, "r²SCAN": 13}, "(0 1 0), (1 0 0)": {"HSE06": -243, "DD-r²SCAN": -249, "r²SCAN": -246}}, "meV_per_%_of_strain_under_uniaxial_stress": {"[1 1 0]": {"HSE06": -35, "DD-r²SCAN": -35, "r²SCAN": -35}, "[1 -1 0]": {"HSE06": 48, "DD-r²SCAN": 48, "r²SCAN": 47}, "[1 0 -1], [0 1 1]": {"HSE06": -103, "DD-r²SCAN": -106, "r²SCAN": -104}, "[1 0 1], [0 1 -1]": {"HSE06": -124, "DD-r²SCAN": -127, "r²SCAN": -126}}}}, {"charge": 0, "net_spin_μB": 1, "structure_in_HSE06": {"point_group_within_0.04_Å": "m", "in_words": "One C lies between the sites, with 3 Si at 1.77 to 1.80 Å. One Sb has 4 Si at 2.57 to 2.67 Å, and lies 0.34 Å from a site of Si, which in the perfect crystal has 4 neighbours at a mean 2.35 Å. One Si has 1 C at 1.77 Å and 2 Si at 2.29 Å, and lies 0.71 Å from a site of Si, which in the perfect crystal has 4 neighbours at a mean 2.35 Å. The host's other largest moves are Si by 0.61 Å. The largest moments, in μB, are 0.32 on Si.", "nearest_atoms_Å": ["Si -0.67 0.67 0.80", "C -0.94 0.94 -0.92", "Sb 1.60 -1.60 0.12", "Si 0.20 -0.20 -1.66", "Si -2.16 2.16 -1.42", "Si 0.58 2.33 1.76", "Si -2.33 -0.57 1.76", "Si 0.34 -3.26 1.63", "Si 3.26 -0.34 1.63", "Si 3.20 -3.20 -1.27"]}, "elastic_dipole_eV": {"HSE06": [6.0, 6.0, 21.9, -0.8, 0.8, 3.6], "DD-r²SCAN": [6.2, 6.2, 22.4, -0.9, 0.9, 3.6], "r²SCAN": [6.1, 6.1, 22.1, -0.9, 0.9, 3.5]}, "relaxation_volume_Å3": {"HSE06": 18.5, "DD-r²SCAN": 18.8, "r²SCAN": 18.9}, "slopes_of_the_formation_energy": {"meV_per_%_of_biaxial_strain": {"(0 0 1)": {"HSE06": 41, "DD-r²SCAN": 40, "r²SCAN": 40}, "(0 1 0), (1 0 0)": {"HSE06": -234, "DD-r²SCAN": -241, "r²SCAN": -237}}, "meV_per_%_of_strain_under_uniaxial_stress": {"[1 1 0]": {"HSE06": -19, "DD-r²SCAN": -19, "r²SCAN": -18}, "[1 -1 0]": {"HSE06": 58, "DD-r²SCAN": 56, "r²SCAN": 56}, "[1 0 -1], [0 1 1]": {"HSE06": -102, "DD-r²SCAN": -104, "r²SCAN": -101}, "[1 0 1], [0 1 -1]": {"HSE06": -118, "DD-r²SCAN": -122, "r²SCAN": -121}}}}, {"charge": -1, "net_spin_μB": 0, "structure_in_HSE06": {"point_group_within_0.04_Å": "m", "in_words": "One C has 3 Si at 1.77 to 1.79 Å, and lies 1.05 Å from a site of Si, which in the perfect crystal has 4 neighbours at a mean 2.35 Å. One Sb has 3 Si at 2.56 to 2.62 Å and 2 Si at 2.80 to 2.83 Å, and lies 0.57 Å from a site of Si, which in the perfect crystal has 4 neighbours at a mean 2.35 Å. One Si has 1 C at 1.79 Å and 2 Si at 2.30 Å, and lies 0.84 Å from a site of Si, which in the perfect crystal has 4 neighbours at a mean 2.35 Å. The host's other largest moves are Si by 0.66 Å.", "nearest_atoms_Å": ["Si -0.52 0.53 0.77", "C -0.91 0.91 -0.94", "Sb 1.43 -1.43 0.17", "Si 0.20 -0.20 -1.78", "Si -2.13 2.13 -1.44", "Si 0.54 2.33 1.71", "Si -2.33 -0.54 1.71", "Si 0.32 -3.25 1.59", "Si 3.25 -0.32 1.59", "Si 3.14 -3.14 -1.26"]}, "elastic_dipole_eV": {"HSE06": [4.4, 4.4, 20.9, 0.5, -0.5, 3.1], "DD-r²SCAN": [4.5, 4.5, 21.5, 0.4, -0.4, 3.2], "r²SCAN": [4.3, 4.3, 21.1, 0.3, -0.3, 3.1]}, "relaxation_volume_Å3": {"HSE06": 16.3, "DD-r²SCAN": 16.5, "r²SCAN": 16.4}, "relaxation_volume_with_the_Fermi_level_at_the_conduction_band_Å3": {"HSE06": 19.1, "DD-r²SCAN": 19.2, "r²SCAN": 19.2}, "slopes_of_the_formation_energy": {"meV_per_%_of_biaxial_strain": {"(0 0 1)": {"HSE06": 67, "DD-r²SCAN": 68, "r²SCAN": 68}, "(0 1 0), (1 0 0)": {"HSE06": -221, "DD-r²SCAN": -227, "r²SCAN": -222}}, "meV_per_%_of_strain_under_uniaxial_stress": {"[1 1 0]": {"HSE06": -2, "DD-r²SCAN": -2, "r²SCAN": -2}, "[1 -1 0]": {"HSE06": 64, "DD-r²SCAN": 65, "r²SCAN": 65}, "[1 0 -1], [0 1 1]": {"HSE06": -109, "DD-r²SCAN": -111, "r²SCAN": -107}, "[1 0 1], [0 1 -1]": {"HSE06": -98, "DD-r²SCAN": -102, "r²SCAN": -101}}}}], "levels": [{"transition": "(+1/0)", "above_the_valence_band_eV": {"HSE06": 0.65, "DD-r²SCAN": 0.57, "r²SCAN": 0.36}, "growth_of_its_distance_from_the_valence_band_meV_per_GPa": {"HSE06": -12, "DD-r²SCAN": -11, "r²SCAN": -12}, "growth_of_its_distance_from_the_conduction_band_meV_per_GPa": {"HSE06": -6, "DD-r²SCAN": -6, "r²SCAN": -6}}, {"transition": "(0/-1)", "notes": ["In r²SCAN it lies outside the gap."], "above_the_valence_band_eV": {"HSE06": 1.04, "DD-r²SCAN": 1.03, "r²SCAN": 0.78}, "growth_of_its_distance_from_the_valence_band_meV_per_GPa": {"HSE06": -14, "DD-r²SCAN": -14, "r²SCAN": -16}, "growth_of_its_distance_from_the_conduction_band_meV_per_GPa": {"HSE06": -4, "DD-r²SCAN": -3, "r²SCAN": -2}}], "agreement_of_the_methods": "Each of the defect's volumes and slopes has 3 methods. Of the 25 that aren't close to zero, they agree on every sign, and their range is a median 3% of the largest size. They agree on the order of the charges' volumes.", "series_in_HSE06": {"hydrostatic_pressure": {"volume_change_%": [-1.5, 0.0, 1.5], "pressure_GPa": [1.52, 0.0, -1.42], "band_gap_eV": [1.109, 1.136, 1.162], "charge_+1": {"change_in_formation_energy_meV": [190, 0, -185], "the_same_at_the_conduction_band_meV": [163, 0, -159], "mean_distance_from_C_to_its_3_nearest_Si_Å": [1.768, 1.772, 1.776], "mean_distance_from_Sb_to_its_4_nearest_Si_Å": [2.595, 2.61, 2.623]}, "charge_0": {"change_in_formation_energy_meV": [172, 0, -168], "mean_distance_from_C_to_its_3_nearest_Si_Å": [1.773, 1.777, 1.781], "mean_distance_from_Sb_to_its_4_nearest_Si_Å": [2.601, 2.614, 2.628]}, "charge_-1": {"change_in_formation_energy_meV": [150, 0, -148], "mean_distance_from_C_to_its_3_nearest_Si_Å": [1.783, 1.787, 1.79], "mean_distance_from_Sb_to_its_5_nearest_Si_Å": [2.661, 2.675, 2.688]}, "(+1/0)_above_the_valence_band_eV": [0.634, 0.652, 0.669], "(0/-1)_above_the_valence_band_eV": [1.017, 1.039, 1.059]}, "biaxial_strain_on_(0 0 1)_unless_another_is_named": {"strain_%": [-2.0, -1.0, 0.0, 1.0, 2.0], "stress_GPa": [-3.92, -1.9, 0.0, 1.8, 3.49], "volume_change_per_unit_strain": 1.26, "band_gap_eV": [0.89, 1.015, 1.136, 0.965, 0.799], "rise_of_the_valence_top_beyond_its_mean_slope_meV": [97, 46, 0, 86, 169], "what_spin–orbit_coupling_would_add_to_that_rise_meV": [0, 0, 0, -14, -16], "charge_+1": {"plane": ["(0 0 1)", "(0 0 1)", null, "(0 1 0)", "(0 1 0)"], "change_in_formation_energy_meV": [53, 28, 0, -176, -376], "the_same_at_the_conduction_band_meV": [-193, -93, 0, -347, -713], "mean_distance_from_C_to_its_3_nearest_Si_Å": [1.765, 1.768, 1.772, 1.777, 1.784], "mean_distance_from_Sb_to_its_4_nearest_Si_Å": [2.585, 2.597, 2.61, 2.62, 2.631]}, "charge_0": {"plane": ["(0 0 1)", "(0 0 1)", null, "(0 1 0)", "(0 1 0)"], "change_in_formation_energy_meV": [-106, -47, 0, -239, -485], "mean_distance_from_C_to_its_3_nearest_Si_Å": [1.771, 1.774, 1.777, 1.781, 1.784], "mean_distance_from_Sb_to_its_4_nearest_Si_Å": [2.59, 2.602, 2.614, 2.625, 2.636]}, "charge_-1": {"plane": ["(0 0 1)", "(0 0 1)", null, "(0 1 0)", "(0 1 0)"], "change_in_formation_energy_meV": [-260, -120, 0, -310, -626], "mean_distance_from_C_to_its_3_nearest_Si_Å": [1.781, 1.784, 1.787, 1.79, 1.793], "mean_distance_from_Sb_to_its_5_nearest_Si_Å": [2.647, 2.66, 2.675, 2.685, 2.695]}, "(+1/0)_above_the_valence_band_eV": [0.494, 0.577, 0.652, 0.589, 0.543], "(0/-1)_above_the_valence_band_eV": [0.886, 0.967, 1.039, 0.968, 0.899], "notes": ["At +1% and +2%, (0/-1) lies in the conduction band, so the charge -1 isn't stable in the gap there, though the supercell holds it."]}, "uniaxial_stress_along_[1 1 0]_unless_another_is_named": {"strain_%": [-1.0, 0.0, 1.0], "stress_GPa": [-1.76, 0.0, 1.7], "volume_change_per_unit_strain": 0.59, "band_gap_eV": [1.027, 1.136, 1.048], "rise_of_the_valence_top_beyond_its_mean_slope_meV": [74, 0, 40], "what_spin–orbit_coupling_would_add_to_that_rise_meV": [-13, 0, -5], "charge_+1": {"direction": ["[1 -1 0]", null, "[1 0 1]"], "change_in_formation_energy_meV": [23, 0, -92], "the_same_at_the_conduction_band_meV": [-86, 0, -180], "mean_distance_from_C_to_its_3_nearest_Si_Å": [1.768, 1.772, 1.774], "mean_distance_from_Sb_to_its_4_nearest_Si_Å": [2.602, 2.61, 2.619]}, "charge_0": {"direction": ["[1 -1 0]", null, "[1 0 1]"], "change_in_formation_energy_meV": [-62, 0, -120], "mean_distance_from_C_to_its_3_nearest_Si_Å": [1.774, 1.777, 1.779], "mean_distance_from_Sb_to_its_4_nearest_Si_Å": [2.607, 2.614, 2.622]}, "charge_-1": {"direction": ["[1 -1 0]", null, "[1 0 -1]"], "change_in_formation_energy_meV": [-144, 0, -153], "mean_distance_from_C_to_its_3_nearest_Si_Å": [1.784, 1.787, 1.788], "mean_distance_from_Sb_to_its_5_nearest_Si_Å": [2.665, 2.675, 2.679]}, "(+1/0)_above_the_valence_band_eV": [0.567, 0.652, 0.625], "(0/-1)_above_the_valence_band_eV": [0.957, 1.039, 1.007]}}, "run_times": ["HSE06 relaxation and search for lower states of the perfect supercell, in the DFT code (256 atoms): 30 s on one H200.", "HSE06 relaxation and search for lower states, in the DFT code, 3 runs (257 atoms): 41 to 44 s each on one H100.", "HSE06 relaxations and searches for lower states under strain of the perfect supercell, in the DFT code, 3 runs (256 atoms): 59 to 105 s each on one H100.", "HSE06 relaxations and searches for lower states under strain of the perfect supercell, in the DFT code, 3 runs (256 atoms): 56 to 65 s each on one H200.", "HSE06 relaxations and searches for lower states under strain, in the DFT code, 3 runs (257 atoms): 267 to 370 s each on one H100.", "DD-r²SCAN relaxation and search for lower states of the perfect supercell, in the DFT code (256 atoms): 47 s on one H200.", "DD-r²SCAN relaxation and search for lower states, in the DFT code, 3 runs (257 atoms): 54 to 61 s each on one H100.", "r²SCAN relaxation and search for lower states of the perfect supercell, in the DFT code (256 atoms): 158 s on 16 vCPUs (AMD EPYC).", "r²SCAN relaxation and search for lower states, in the DFT code, 3 runs (257 atoms): 246 to 764 s each on 16 vCPUs (Intel Xeon)."]}